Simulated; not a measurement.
{"formula": "CaB2S4", "space_group": "P2_1/c", "property": "Bader charges", "method": {"name": "r²SCAN, with Bader's analysis of the density", "program": "our DFT code", "known_error": "In our tests on over 100 crystals, our DFT code's and VASP's mean charges of an element differed by 0.01 e in the median, and by about 0.3 e at most, in perchlorates, where our DFT code's match a calculation with all the electrons."}, "notes": ["A Bader charge is not an oxidation state: in a salt it's usually smaller, and in an alloy it also counts how the atoms share the space.", "Our own script averages the atoms' charges, and gives any maximum of the density on a bond between two like atoms of a non-metal or metalloid to those atoms.", "The remaining notes are on the crystal's structure and ground state.", "The gap in r²SCAN is typically 20 to 30% too narrow, by our tests."], "values": {"mean_charges_e": {"Ca": 1.57, "B": 1.65, "S": -1.22}, "mean_basin_volumes_Å3": {"Ca": 14.3, "B": 3.6, "S": 26.0}}, "structure": {"cell": {"a": 6.273, "b": 13.935, "c": 6.106, "beta": 109.83}, "sites": [["Ca", "4e", 0.1911, 0.108, 0.2765], ["B", "4e", 0.2726, 0.7257, 0.8395], ["B", "4e", 0.4722, 0.5821, 0.5864], ["S", "4e", 0.0805, 0.7398, 0.0252], ["S", "4e", 0.255, 0.0037, 0.8681], ["S", "4e", 0.3844, 0.5961, 0.856], ["S", "4e", 0.4625, 0.1968, 0.04]], "relaxed_in": "r²SCAN", "starting_structure": "a guess, made by putting other elements into another crystal's structure, and relaxing or resizing it with learned potentials"}, "ground_state": {"method": "r²SCAN", "program": "our DFT code", "energy_above_hull_meV_per_atom": 14, "magnetic_order": "none"}, "notes_on_the_results": {"notes": ["The remaining notes are on the crystal's structure and ground state.", "Another structure of this formula, one built by analogy with a form of CaGa₂S₄, in space group Cccm, lies 13 meV per atom below the crystal."]}, "run_times": {"this_property": ["Our DFT code, r²SCAN single point with Bader charges (28 atoms, 80 k-points): 19 s on 16 vCPUs (AMD EPYC)."]}}